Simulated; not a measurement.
{"formula": "CeMnH5", "space_group": "Cmcm", "property": "plasma frequency and Fermi velocity", "method": {"name": "r²SCAN", "program": "The DFT code and BoltzTraP2 26.3.1", "known_error": "In our tests on 28 metals, its plasma frequencies missed the measured ones by 13% in the median and were mostly too high, most of all in the magnets Fe and FeSn, at 1.7 and 2.6 times the measured."}, "notes": ["BoltzTraP2 interpolated the bands from 3459 irreducible k-points. The sums over the Fermi surface are at 300 K, without spin–orbit coupling. The plasma frequency is Drude's, unscreened. All electrons are taken to have one mean free path λ, which isn't calculated. Correlations that make electrons heavier are left out.", "These are the figures of the magnetic order that is given, and can change much with that order.", "Where Ce's 4f states lie at the Fermi level, their correlation can make the real velocity and plasma frequency far lower.", "The remaining notes are on the crystal's structure and ground state.", "r²SCAN leaves the 4f electron of trivalent Ce at the Fermi level, which can make an insulator a metal. A partly filled 4f shell has several states in r²SCAN, and a calculation can end in one that is up to 0.1 eV per atom above the lowest.", "r²SCAN can give a metal moments that are too large, or that the real one lacks, and can choose the wrong order."], "caution": "Some of these results are doubtful; see the notes after them.", "values": {"plasma_frequency_eV": 0.63, "rms_fermi_velocity_1e5_m_per_s": 1.04, "resistivity_times_mean_free_path_1e-16_ohm_m2": 138, "lowest_plasma_frequency_eV": 0.37, "highest_plasma_frequency_eV": 0.82, "resistivity_times_mean_free_path_along_best_axis_1e-16_ohm_m2": 80.9, "resistivity_times_mean_free_path_along_worst_axis_1e-16_ohm_m2": 373, "spin_polarisation_of_current_percent": 100}, "structure": {"cell": {"a": 4.809, "b": 7.968, "c": 6.21}, "sites": [["Ce", "4c", 0, 0.3486, 0.25], ["Mn", "4a", 0, 0, 0], ["H", "4c", 0, 0.9023, 0.25], ["H", "16h", 0.2477, 0.3775, 0.5726]], "relaxed_in": "r²SCAN", "starting_structure": "a guess, made by putting other elements into another crystal's structure, and relaxing or resizing it with learned potentials"}, "ground_state": {"method": "r²SCAN", "program": "dft", "energy_above_hull_meV_per_atom": 10, "magnetic_order": "ferrimagnetic"}, "notes_on_the_results": {"notes": ["The plasma frequency is 0.82 eV along a, 0.63 along c and 0.37 along b, with a root mean square of 0.63.", "The resistivity times λ is 80.9 × 10⁻¹⁶ Ω m² along a, 150 along c and 373 along b, with a harmonic mean of 138.", "The mean plasma frequency is 0.63 eV for the spin of the positive moments and 0.00 eV for the spin of the negative moments, which add in squares. In these sums the two spins have 0.12 and 0.00 states per eV and atom. With one relaxation time, the current's spin polarisation is 100%, in favour of the spin of the positive moments.", "In this method it has few carriers, whose number rests on a slight overlap of the bands, so these figures are only rough.", "The remaining notes are on the crystal's structure and ground state.", "The crystal's relaxation began in space group C2/m with 14 atoms in the primitive cell, and ended within 0.03 Å of the higher symmetry of space group Cmcm.", "The ground state's bands, in r²SCAN, touch or overlap only slightly, and that functional can close a real gap."]}, "run_times": {"this_property": ["r²SCAN single point with band energies, 11 runs (14 atoms, 768 k-points, spin-polarised): from 16 s (bands at 447 k-points) to 55 s (bands at 320 k-points) on 16 vCPUs (Intel Xeon), summing to 5.8 min.", "BoltzTraP2, band interpolation and Boltzmann transport, 3 runs (14 atoms, 7 bands): from 6 s (172 irreducible k-points) to 10 s (1,272 irreducible k-points) on 4 vCPUs (AMD EPYC), summing to 23 s.", "BoltzTraP2, band interpolation and Boltzmann transport (14 atoms, 7 bands, 3,459 irreducible k-points): 28 s on 32 vCPUs (Intel Xeon).", "Together these used 1.8 vCPU-hours."]}}